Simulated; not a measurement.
{"material": "C2/c LaNbO₄(22-1) on I4₁/a SrMoO₄(112)", "family": "junctions of semiconductors and insulators", "design": {"substrate": "SrMoO4", "film": "LaNbO4", "fit": 1}, "method": "One abrupt interface between two stoichiometric slabs in vacuum, at 0 K, with the film strained to the substrate. Indices are on the axes of each space group's standard setting. Each crystal was relaxed beforehand in r²SCAN+rVV10 in VASP. The learned potential PET-MAD ranked its faces and endings, and with D3 chose the arrangement, and but for magnetic metals and some other magnets set the film's thinning and inner displacements and each slab's far face, which DFT holds as they are. r²SCAN+rVV10 in our DFT code (PAW, 480 eV, dipole correction) relaxed up to 6 Å on each side of the interface, and the same atoms of each slab alone, for up to three pairs of endings. The values are those of the pair with the highest work of separation less the cost of its two cuts, which is the potential's less what the bare slabs gain in DFT. Band edges are those of the unstrained bulk crystals in HSE06, plus any spin–orbit shift from r²SCAN in VASP, lined up by the atoms' potentials in each slab's middle, and followed to the interface along any field there.", "check_against_measurements": {"summary": "The valence offsets were compared with published measurements on 103 pairs, whatever face was measured, and the conduction offsets on 40, many of them derived from measured gaps. They were 0.91 and 0.93 eV off (root mean square). Half of the valence offsets were within 0.38 eV, but 19 missed by over 1 eV, and the worst by 3.9 eV. Sorted afterwards, those with a face that is said to be made neutral by a partly filled plane, or with a warning of a field, did no better than predicting no change, and those with a gap of over 6 eV were about 1.2 eV off. The work and the dipole are unchecked. About a fifth of the library was added after this comparison: most of its magnets, ordered alloys and semimetals, every crystal of over 24 atoms, and those with Pr, Nd or a noble gas.", "properties": {"valence offset": {"bar": "missed, with a mean error in a change of 0.92 eV, against a bar of 0.35 and 1.76 for predicting no change", "least_change_taken_as_resolved": "0.95 eV"}, "conduction offset": {"bar": "missed, with a mean error in a change of 0.70 eV, against a bar of 0.35 and 1.42 for predicting no change", "least_change_taken_as_resolved": "0.95 eV"}}}, "known_limit": "Our DFT code often warns that a k-mesh, which is shifted off Γ, lacks the crystal's symmetry. For 107 bulk crystals with that warning, the HSE06 gaps were within 0.1 eV of VASP's. Its effect on the slabs is untested.", "warnings": ["Nothing tests how far the two crystals would react in time, or whether this interface could be grown. Other faces, endings or oxygen contents can give very different values."], "caution": "Some of these results are doubtful; see the notes after them.", "substrate": {"formula": "SrMoO4", "space_group": "I4_1/a", "lattice_lengths_A": [5.392, 5.392, 11.893], "face": "(112)", "cells_in_the_ending": 1, "outer_planes_before_relaxing": "O, O₂ at 1.0 Å, Sr₂Mo₂O at 1.7 Å, O at 2.0 Å (the cut goes through a plane of O₂, and leaves it partly filled, with O)", "on_the_relaxed_bare_face": "each element's outermost atom lies at a depth of 0.0 Å for O, 1.7 Å for Mo and 1.7 Å for Sr", "hse06_gap_eV": 5.18, "r2scan_rvv10_gap_without_spin_orbit_coupling_eV": 4.1, "spin_orbit_coupling_included": true, "bare_ionisation_energy_eV": 8.28, "bare_electron_affinity_eV": 3.1}, "film": {"formula": "LaNbO4", "space_group": "C2/c", "lattice_lengths_A": [7.321, 11.467, 5.193], "face": "(22-1)", "cells_in_the_ending": 1, "outer_planes_before_relaxing": "O, O₃ at 1.1 Å, La₂Nb₂ at 1.7 Å, O₃ at 2.3 Å (the cut goes through a plane of O₂, and leaves it partly filled, with O)", "on_the_relaxed_bare_face": "each element's outermost atom lies at a depth of 0.0 Å for O, 1.6 Å for Nb and 1.7 Å for La", "note": "The lattice lengths are the unstrained crystal's, and the bare levels the strained film's.", "hse06_gap_eV": 5.26, "r2scan_rvv10_gap_without_spin_orbit_coupling_eV": 4.21, "spin_orbit_coupling_included": true, "bare_ionisation_energy_eV": 7.78, "bare_electron_affinity_eV": 2.52}, "fit": "1 cell of LaNbO₄(22-1) on 1 of SrMoO₄(112), with [1-10] along [11-1], in 53.9 Å² and 144 atoms; the film is strained by +4.3% and −3.6% in the plane and +0.6% along its normal", "values": {"valence_offset_eV": 0.69, "conduction_offset_eV": 0.77, "work_of_separation_J_per_m2": 1.86, "shortest_distance_across_A": 2.51, "interface_dipole_eV": 0.19, "alignment": "staggered (type II), with the lower conduction edge in SrMoO₄ and the higher valence edge in LaNbO₄"}, "standard_errors": {}, "definitions": {"valence_offset_eV": "The film's valence edge less the substrate's.", "conduction_offset_eV": "The film's conduction edge less the substrate's.", "work_of_separation_J_per_m2": "The energy to part the interface into two relaxed slabs, with the film still strained.", "shortest_distance_across_A": "The shortest distance between an atom of the substrate and one of the film.", "interface_dipole_eV": "How far joining raises the film's levels against the substrate's, from where a common vacuum level puts them."}, "search": ["the learned potential PET-MAD, with D3's dispersion, relaxed 32 placings, and has a work of separation of 1.83 J/m² for this one", "SrMoO₄ ends, before relaxing and in one cell of its face, in O, O₂ at 1.0 Å, Sr₂Mo₂O at 1.7 Å, O at 2.0 Å (the cut goes through a plane of O₂, and leaves it partly filled, with O)", "LaNbO₄ ends, before relaxing and in one cell of its face, in O, O₃ at 1.1 Å, La₂Nb₂ at 1.7 Å, O₃ at 2.3 Å (the cut goes through a plane of O₂, and leaves it partly filled, with O)"], "other_endings": [], "bonding": "shortest distance across 2.51 Å (O–Sr, the film's atom first); contacts within 1.17 times their covalent radii and 0.7 Å of both atoms' shortest: O–Sr 7.4 per nm² at 2.51–2.53 Å, La–O 7.4 per nm² at 2.55–2.60 Å", "structure": {"cell_A": [[7.064, 0.0, 0.0], [0.0, 7.625, 0.0], [0.0, 0.0, 51.2]], "symbols": "O O O O Sr Sr Mo Mo O O O O O O O O Sr Sr Mo Mo O O O O O O O O Sr Sr Mo Mo O O O O O O O O Sr Sr Mo Mo O O O O O O O O Sr Sr Mo Mo O O O O O O O O Sr Sr Mo Mo O O O O O O O O Nb La La Nb O O O O O O O O Nb La La Nb O O O O O O O O Nb La La Nb O O O O O O O O Nb La La Nb O O O O O O O O Nb La La Nb O O O O O O O O Nb La La Nb O O O O", "substrate_atoms": 72, "positions_from_the_learned_potential_A": [[0.52, 5.96, 6.57], [4.36, 6.23, 7.4], [2.21, 0.47, 7.63], [4.84, 1.51, 7.87], [0.23, 1.75, 8.36], [3.95, 3.9, 8.32], [0.32, 5.65, 8.22], [3.81, 0.07, 8.21], [6.39, 4.14, 8.35], [1.91, 5.22, 8.92], [6.71, 7.09, 9.06], [2.4, 2.35, 9.71], [3.79, 7.34, 9.97], [6.49, 2.35, 10.64], [4.32, 4.21, 10.77], [6.93, 5.22, 11.23], [2.37, 5.75, 11.42], [5.88, 7.59, 11.45], [2.37, 1.93, 11.44], [5.9, 3.8, 11.47], [1.34, 0.49, 11.63], [3.97, 1.57, 12.13], [1.73, 3.34, 12.29], [4.47, 6.08, 12.93], [5.85, 3.45, 13.2], [1.52, 6.19, 13.84], [6.35, 0.36, 13.99], [1.91, 1.44, 14.44], [4.42, 1.91, 14.67], [0.89, 3.81, 14.67], [4.42, 5.72, 14.67], [0.89, 0.0, 14.67], [3.4, 4.28, 14.89], [6.02, 5.36, 15.35], [3.79, 7.16, 15.5], [6.53, 2.27, 16.14], [0.84, 7.26, 16.41], [3.58, 2.37, 17.05], [1.35, 4.17, 17.2], [3.97, 5.25, 17.65], [6.48, 5.72, 17.88], [2.95, 0.0, 17.88], [6.48, 1.91, 17.88], [2.95, 3.81, 17.88], [5.46, 0.47, 18.1], [1.02, 1.55, 18.56], [5.85, 3.34, 18.71], [1.52, 6.08, 19.35], [2.9, 3.45, 19.62], [5.64, 6.2, 20.28], [3.41, 0.38, 20.42], [6.02, 1.45, 20.9], [1.46, 1.91, 21.06], [5.0, 3.82, 21.05], [1.48, 5.72, 21.08], [5.01, 0.01, 21.1], [0.46, 4.29, 21.33], [3.08, 5.35, 21.77], [0.88, 7.16, 21.93], [3.55, 2.26, 22.59], [4.95, 7.29, 22.84], [0.65, 2.39, 23.49], [5.47, 4.15, 23.59], [1.02, 5.24, 24.08], [3.56, 5.75, 24.28], [7.05, 7.6, 24.3], [3.53, 1.93, 24.32], [7.06, 3.82, 24.29], [2.53, 0.5, 24.6], [5.15, 1.59, 24.99], [2.93, 3.39, 25.12], [0.01, 3.44, 26.06], [5.28, 4.48, 44.63], [3.63, 1.93, 43.71], [1.35, 3.93, 43.71], [0.9, 0.78, 43.4], [1.97, 2.32, 43.05], [5.51, 0.63, 42.96], [1.86, 6.12, 42.95], [5.52, 4.42, 42.91], [6.57, 6.0, 42.58], [6.11, 2.7, 42.24], [3.8, 4.87, 42.24], [3.39, 0.12, 41.67], [1.97, 2.67, 41.19], [1.46, 5.81, 40.66], [6.15, 0.24, 40.7], [5.85, 4.62, 40.21], [6.8, 6.21, 40.03], [3.34, 4.27, 39.9], [6.93, 2.41, 39.88], [3.41, 0.47, 39.84], [4.39, 2.05, 39.5], [4.04, 6.48, 39.15], [1.68, 0.76, 39.19], [1.27, 3.91, 38.5], [6.83, 6.52, 38.21], [6.41, 1.94, 37.52], [4.03, 3.94, 37.55], [3.74, 0.67, 37.2], [4.68, 2.28, 36.94], [1.23, 0.34, 36.81], [4.84, 6.1, 36.79], [1.39, 4.16, 36.67], [2.32, 5.77, 36.39], [2.02, 2.5, 36.04], [6.72, 4.51, 36.09], [6.3, 7.55, 35.4], [4.79, 2.53, 35.1], [4.37, 5.58, 34.42], [1.99, 7.58, 34.45], [1.7, 4.31, 34.1], [2.64, 5.92, 33.84], [6.25, 3.99, 33.71], [2.8, 2.11, 33.69], [6.41, 0.18, 33.57], [0.29, 1.79, 33.29], [7.04, 6.14, 32.94], [4.69, 0.53, 32.98], [4.26, 3.57, 32.3], [2.75, 6.17, 32.0], [2.34, 1.66, 31.32], [0.02, 3.62, 31.39], [6.7, 0.41, 31.0], [0.61, 1.99, 30.69], [4.18, 0.08, 30.6], [0.7, 5.81, 30.57], [4.28, 3.9, 30.48], [5.27, 5.48, 30.32], [4.95, 2.28, 29.81], [2.57, 4.26, 29.85], [2.12, 7.32, 29.28], [0.65, 2.3, 28.87], [0.25, 5.36, 28.19], [5.01, 7.34, 28.3], [4.59, 4.17, 27.85], [5.6, 5.74, 27.52], [2.11, 3.86, 27.48], [5.65, 1.91, 27.48], [2.11, 0.05, 27.44], [3.16, 1.6, 27.26], [2.77, 6.11, 26.68], [0.44, 0.41, 26.76], [5.64, 6.02, 25.73]], "relaxed_positions_A": [[0.52, 5.96, 6.57], [4.36, 6.23, 7.4], [2.21, 0.47, 7.63], [4.84, 1.51, 7.87], [0.23, 1.75, 8.36], [3.95, 3.9, 8.32], [0.32, 5.65, 8.22], [3.81, 0.07, 8.21], [6.39, 4.14, 8.35], [1.91, 5.22, 8.92], [6.71, 7.09, 9.06], [2.4, 2.35, 9.71], [3.79, 7.34, 9.97], [6.49, 2.35, 10.64], [4.32, 4.21, 10.77], [6.93, 5.22, 11.23], [2.37, 5.75, 11.42], [5.88, 7.59, 11.45], [2.37, 1.93, 11.44], [5.9, 3.8, 11.47], [1.34, 0.49, 11.63], [3.97, 1.57, 12.13], [1.73, 3.34, 12.29], [4.47, 6.08, 12.93], [5.85, 3.45, 13.2], [1.52, 6.19, 13.84], [6.35, 0.36, 13.99], [1.91, 1.44, 14.44], [4.42, 1.91, 14.67], [0.89, 3.81, 14.67], [4.42, 5.72, 14.67], [0.89, 0.0, 14.67], [3.4, 4.28, 14.89], [6.02, 5.36, 15.35], [3.79, 7.16, 15.5], [6.53, 2.27, 16.14], [0.84, 7.26, 16.41], [3.58, 2.37, 17.05], [1.35, 4.17, 17.2], [3.97, 5.25, 17.65], [6.48, 5.72, 17.88], [2.95, 0.0, 17.88], [6.48, 1.91, 17.88], [2.95, 3.81, 17.88], [5.46, 0.47, 18.1], [1.02, 1.55, 18.56], [5.85, 3.34, 18.71], [1.52, 6.08, 19.35], [2.9, 3.45, 19.62], [5.63, 6.19, 20.25], [3.41, 0.38, 20.4], [6.03, 1.44, 20.86], [1.47, 1.91, 21.09], [5.0, 3.82, 21.08], [1.48, 5.72, 21.08], [5.01, 0.01, 21.08], [0.45, 4.28, 21.3], [3.07, 5.35, 21.76], [0.85, 7.16, 21.92], [3.56, 2.26, 22.58], [4.95, 7.28, 22.82], [0.63, 2.4, 23.47], [5.46, 4.16, 23.59], [1.02, 5.24, 24.04], [3.56, 5.75, 24.31], [7.05, 7.59, 24.31], [3.52, 1.93, 24.32], [7.05, 3.83, 24.29], [2.51, 0.49, 24.56], [5.14, 1.59, 24.97], [2.9, 3.4, 25.1], [-0.0, 3.45, 26.05], [5.29, 4.48, 44.65], [3.63, 1.93, 43.74], [1.36, 3.93, 43.73], [0.9, 0.78, 43.42], [1.97, 2.32, 43.07], [5.52, 0.63, 42.98], [1.87, 6.12, 42.97], [5.52, 4.41, 42.93], [6.57, 6.0, 42.6], [6.11, 2.7, 42.26], [3.81, 4.86, 42.26], [3.4, 0.12, 41.7], [1.97, 2.66, 41.22], [1.46, 5.81, 40.69], [6.15, 0.23, 40.72], [5.85, 4.61, 40.23], [6.8, 6.21, 40.05], [3.34, 4.26, 39.92], [6.93, 2.41, 39.9], [3.41, 0.47, 39.86], [4.4, 2.05, 39.52], [4.05, 6.48, 39.17], [1.69, 0.75, 39.22], [1.28, 3.91, 38.52], [6.83, 6.51, 38.23], [6.42, 1.93, 37.54], [4.04, 3.94, 37.57], [3.74, 0.67, 37.22], [4.69, 2.27, 36.96], [1.23, 0.34, 36.84], [4.84, 6.09, 36.81], [1.39, 4.16, 36.69], [2.33, 5.77, 36.41], [2.02, 2.5, 36.07], [6.73, 4.5, 36.11], [6.3, 7.55, 35.42], [4.79, 2.53, 35.13], [4.38, 5.57, 34.44], [2.0, 7.58, 34.47], [1.7, 4.31, 34.12], [2.65, 5.92, 33.86], [6.26, 3.98, 33.74], [2.8, 2.11, 33.71], [6.42, 0.17, 33.59], [0.29, 1.79, 33.31], [7.05, 6.14, 32.97], [4.69, 0.52, 33.01], [4.26, 3.56, 32.32], [2.75, 6.17, 32.03], [2.35, 1.68, 31.31], [-0.01, 3.61, 31.37], [6.71, 0.4, 31.0], [0.63, 1.98, 30.69], [4.19, 0.07, 30.63], [0.7, 5.8, 30.6], [4.28, 3.89, 30.5], [5.26, 5.47, 30.28], [4.94, 2.27, 29.81], [2.57, 4.23, 29.86], [2.11, 7.34, 29.29], [0.66, 2.28, 28.85], [0.25, 5.38, 28.18], [4.97, 7.34, 28.28], [4.59, 4.17, 27.82], [5.6, 5.74, 27.52], [2.12, 3.86, 27.49], [5.64, 1.9, 27.49], [2.1, 0.05, 27.45], [3.14, 1.59, 27.2], [2.76, 6.12, 26.67], [0.43, 0.4, 26.75], [5.65, 6.01, 25.71]], "largest_force_eV_per_A": 0.035}, "notes_on_the_results": {"warnings": ["SrMoO₄'s bare levels, and so the dipole, are those of its partly filled plane, and may be far from a real surface's. So may the line-up, where the crystals hardly bond.", "LaNbO₄'s bare levels, and so the dipole, are those of its partly filled plane, and may be far from a real surface's. So may the line-up, where the crystals hardly bond."]}, "run_times": ["structure search with the learned potential PET-MAD and D3 (144 atoms): 302 s on 16 vCPUs (AMD EPYC).", "r²SCAN+rVV10 potentials and edges of a bulk crystal in our DFT code, 2 runs (12 atoms): 7 to 10 s each on 16 vCPUs (AMD EPYC, Intel Xeon).", "HSE06 band edges of a bulk crystal in our DFT code, 2 runs (12 atoms): 11 to 18 s each on 16 vCPUs (AMD EPYC, Intel Xeon).", "r²SCAN+rVV10 relaxation of a slab in our DFT code, 3 runs (72 to 144 atoms): 69 to 252 s each on 16 vCPUs (AMD EPYC).", "r²SCAN+rVV10 single point of a slab in our DFT code, 3 runs (72 to 144 atoms): 46 to 181 s each on 16 vCPUs (AMD EPYC, Intel Xeon)."]}